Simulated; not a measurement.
{"formula": "Sr4Ga2O7", "space_group": "P2_1/c", "property": "effective masses", "method": {"name": "r²SCAN without spin–orbit coupling or phonons, as the bare bands' conductivity masses, averaged over each edge's carriers at 300 K", "program": "The DFT code and BoltzTraP2 26.3.1", "known_error": "We have no test on bands as narrow as its holes', whose masses depend strongly on the functional, and whose real carriers often hop as small polarons, while in our tests the electrons' masses of 12 semiconductors were 8% off HSE06's."}, "notes": ["A carrier's mass is the harmonic mean over directions.", "The distance to the next band is the least at one k-point, among the states within 0.1 eV of the edge.", "The remaining notes are on the crystal's structure and ground state.", "The gap in r²SCAN is typically 20 to 30% too narrow, by our tests."], "values": {"electron_mass_mₑ": 0.41, "electron_masses_by_direction_mₑ": {"at 33° from [101]": 0.39, "across that direction": 0.43}, "electron_density_of_states_mass_mₑ": 0.41, "effective_density_of_conduction_states_at_300_K_per_cm3": 6.5e+18, "conduction_bottom_at": "Γ", "distance_to_the_next_conduction_band_eV": 0.54, "hole_mass_mₑ": 5.8, "hole_masses_by_direction_mₑ": {"along b": 4.1, "at 27° from c": 5.1, "at 11° from [101]": 13}, "hole_density_of_states_mass_mₑ": 5.9, "effective_density_of_valence_states_at_300_K_per_cm3": 3.6e+20, "valence_top_at": "Γ", "distance_to_the_next_valence_band_eV": 0.0}, "structure": {"cell": {"a": 16.947, "b": 10.21, "c": 7.01, "beta": 97.86}, "sites": [["Sr", "4e", 0.0888, 0.2074, 0.994], ["Sr", "4e", 0.0922, 0.5671, 0.1493], ["Sr", "4e", 0.242, 0.7139, 0.4609], ["Sr", "4e", 0.2523, 0.0475, 0.2935], ["Sr", "4e", 0.407, 0.2333, 0.0445], ["Sr", "4e", 0.4161, 0.6057, 0.148], ["Ga", "4e", 0.0685, 0.57, 0.7072], ["Ga", "4e", 0.268, 0.0629, 0.7991], ["Ga", "4e", 0.4115, 0.5759, 0.6855], ["O", "2a", 0, 0, 0], ["O", "4e", 0.0098, 0.1391, 0.6588], ["O", "4e", 0.1104, 0.0817, 0.3291], ["O", "4e", 0.1415, 0.6987, 0.6935], ["O", "4e", 0.1851, 0.0335, 0.937], ["O", "4e", 0.2523, 0.5616, 0.1076], ["O", "4e", 0.2925, 0.2269, 0.731], ["O", "4e", 0.336, 0.6797, 0.7769], ["O", "4e", 0.3622, 0.5057, 0.4502], ["O", "4e", 0.4254, 0.062, 0.3567], ["O", "4e", 0.4962, 0.681, 0.6708]], "relaxed_in": "r²SCAN", "starting_structure": "a guess, made by putting other elements into another crystal's structure, and relaxing or resizing it with learned potentials"}, "ground_state": {"method": "r²SCAN", "program": "dft", "energy_above_hull_meV_per_atom": 0, "magnetic_order": "none"}, "run_times": {"this_property": ["r²SCAN single point with band energies, 6 runs (78 atoms, 12 k-points): from 37 s (bands at 17 k-points) to 7.3 min (bands at 320 k-points) on 16 vCPUs (AMD EPYC), summing to 25 min.", "BoltzTraP2, band interpolation and Boltzmann transport (78 atoms, 27 bands, 449 irreducible k-points): 13 s on 4 vCPUs (AMD EPYC).", "Together these used 6.7 vCPU-hours."]}}